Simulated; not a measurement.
{"material": "P6₃/mmc V₂AlC(0001) on R-3 MnTiO₃(0001)", "family": "metals on semiconductors and insulators", "design": {"substrate": "MnTiO3", "film": "V2AlC", "fit": 1}, "method": "One abrupt interface between two stoichiometric slabs in vacuum, at 0 K, with the film strained to the substrate. Indices are on the axes of each space group's standard setting. Each crystal was relaxed beforehand in r²SCAN+rVV10 in VASP. The learned potential PET-MAD ranked its faces and endings, and with D3 chose the arrangement, and but for magnetic metals and some other magnets set the film's thinning and inner displacements and each slab's far face, which DFT holds as they are. r²SCAN+rVV10 in our DFT code (PAW, 480 eV, dipole correction) relaxed up to 6 Å on each side of the interface, and the same atoms of each slab alone, for up to three pairs of endings. The values are those of the pair with the highest work of separation less the cost of its two cuts, which is the potential's less what the bare slabs gain in DFT. Band edges are those of the unstrained bulk crystals in HSE06, plus any spin–orbit shift from r²SCAN in VASP, lined up by the atoms' potentials in each slab's middle, and followed to the interface along any field there.", "check_against_measurements": {"summary": "The barriers were compared with published measurements on 249 pairs, whatever face was measured and with a pair's two barriers related by its measured gap, and were 0.45 eV off for electrons and 0.53 for holes (root mean square), with the largest misses on wide gaps. Their differences between two substrates under one metal beat predicting none, though for electrons only narrowly without the gaps of over 5 eV, but those between two metals on one substrate didn't: they were 0.44 eV off against 0.38, though 70% of those measured at 0.2 eV or more had the right sign. The works were compared with those of 62 pairs, mostly from liquid drops on ceramics or glass and then raised by 28% (the median by which the solid metals' calculated surface energies exceed their liquids' measured surface tensions), and were 0.76 J/m² too high on average, most of all on nitrides, SiC and diamond, and their differences were worse than predicting none (1.04 against 0.54 J/m²). The dipole is unchecked. Where two metals' barriers were calculated to differ by 0.65 eV or more, the measured difference was typically a third of that, so a ranking of metals is the calculation's, and may not hold in real contacts. The 25 electron barriers that were calculated at 0.6 eV or less, with 1.5 eV or more for holes, were 0.5 eV too low on average. About a fifth of the library was added after this comparison: most of its magnets, ordered alloys and semimetals, every crystal of over 24 atoms, and those with Pr, Nd or a noble gas. Eleven electron barriers with those metals, seven of them Cr's, were then 0.77 eV off, or 0.43 without Cr on BN, which was 2.2 eV too low. Three more were stopped unfinished.", "properties": {"electron barrier": {"bar": "missed, with an error in a change of substrate of 0.63 eV, against a bar of 0.40 and 1.31 for predicting no change", "least_change_taken_as_resolved": "0.65 eV"}, "hole barrier": {"bar": "missed, with an error in a change of substrate of 0.80 eV, against a bar of 0.40 and 1.71 for predicting no change", "least_change_taken_as_resolved": "0.8 eV"}}, "failed": {"a barrier's change between two metals on one substrate": "an error of 0.44 eV, against a bar of 0.40 and 0.38 for predicting no change", "work of separation": "an error in a change of 1.04 J/m², against a bar of 0.45 and 0.54 for predicting no change"}}, "known_limit": "Against measurements of liquid metals on crystals with a gap, this method's works of separation did worse than predicting no change. They are those of ideal, clean faces, and can be many times the measured ones, above all on diamond, SiC and nitrides. Our DFT code often warns that a k-mesh, which is shifted off Γ, lacks the crystal's symmetry. For 107 bulk crystals with that warning, the HSE06 gaps were within 0.1 eV of VASP's. Its effect on the slabs is untested.", "warnings": ["HSE06 can miss a magnet's gap by over 1 eV. It makes those of iron(III)'s and chromium(III)'s oxides too wide, and those of manganese(II)'s compounds too narrow.", "Nothing tests how far the two crystals would react in time, or whether this interface could be grown. Other faces, endings or oxygen contents can give very different values."], "caution": "Some of these results are doubtful; see the notes after them.", "substrate": {"formula": "MnTiO3", "space_group": "R-3", "lattice_lengths_A": [5.113, 5.113, 14.144], "face": "(0001)", "cells_in_the_ending": 1, "outer_planes_before_relaxing": "Mn, O₃ at 0.9 Å, Ti at 1.7 Å, Ti at 2.3 Å", "on_the_relaxed_bare_face": "each element's outermost atom lies at a depth of 0.0 Å for Mn, 0.4 Å for O and 1.2 Å for Ti", "space_group_note": "The group is that without the spins. The cell was relaxed in a magnetic order of lower symmetry.", "hse06_gap_eV": 3.36, "r2scan_rvv10_gap_without_spin_orbit_coupling_eV": 1.86, "spin_orbit_coupling_included": false, "bare_ionisation_energy_eV": 5.3, "bare_electron_affinity_eV": 1.94}, "film": {"formula": "V2AlC", "space_group": "P6_3/mmc", "lattice_lengths_A": [2.88, 2.88, 13.097], "face": "(0001)", "cells_in_the_ending": 1, "outer_planes_before_relaxing": "V, C at 1.1 Å, V at 2.3 Å", "on_the_relaxed_bare_face": "each element's outermost atom lies at a depth of 0.0 Å for V, 1.0 Å for C and 4.3 Å for Al", "note": "The lattice lengths are the unstrained crystal's, and the bare levels the strained film's.", "bare_work_function_eV": 4.83}, "fit": "3 cells of V₂AlC(0001) on 1 of MnTiO₃(0001), with [01-10] along [1-210], in 22.6 Å² and 64 atoms; the film is strained by +2.5% and +2.5% in the plane and −1.6% along its normal", "values": {"electron_barrier_eV": 0.55, "hole_barrier_eV": 2.81, "work_of_separation_J_per_m2": 2.82, "shortest_distance_across_A": 1.97, "interface_dipole_eV": 2.34}, "standard_errors": {"electron_barrier_eV": 0.2, "hole_barrier_eV": 0.2, "interface_dipole_eV": 0.2}, "definitions": {"electron_barrier_eV": "The substrate's conduction edge less the Fermi level.", "hole_barrier_eV": "The Fermi level less the substrate's valence edge.", "work_of_separation_J_per_m2": "The energy to part the interface into two relaxed slabs, with the film still strained.", "shortest_distance_across_A": "The shortest distance between an atom of the substrate and one of the film.", "interface_dipole_eV": "How far joining raises the film's levels against the substrate's, from where a common vacuum level puts them.", "standard_errors": "Rough allowances for tied endings, a field in a slab, charge in r²SCAN's bands or a semimetal's gap on the k-mesh. They aren't statistical, and leave out the method's own error."}, "search": ["the learned potential PET-MAD, with D3's dispersion, relaxed 32 placings of 2 pairs of endings, and has a work of separation of 3.71 J/m² for this one", "MnTiO₃ ends, before relaxing and in one cell of its face, in Mn, O₃ at 0.9 Å, Ti at 1.7 Å, Ti at 2.3 Å", "V₂AlC ends, before relaxing and in one cell of its face, in V, C at 1.1 Å, V at 2.3 Å", "the potential has no spin, and was given Mg in place of Mn"], "other_endings": [], "bonding": "shortest distance across 1.97 Å (V–O, the film's atom first); contacts within 1.17 times their covalent radii and 0.7 Å of both atoms' shortest: V–O 13.3 per nm² at 1.97 Å", "magnetism": ["bulk MnTiO₃ is antiferromagnetic, with 4.4 µB on Mn, which came lowest from 8 collinear starts in VASP's r²SCAN before it was relaxed, though another nearly ties with it; longer and non-collinear orders weren't tried, and the real crystal's may differ", "in our DFT code's spheres, which differ from VASP's, its magnetic atoms nearest the interface have 3.4 µB on Mn, against 3.8 µB on Mn at the bare face; inside the slab they have 4.0 µB on Mn", "MnTiO₃'s cells are counted as magnetic ones, and its slab's moments needn't cancel", "with spins started as in the bulk, the joined cell has 1.8 µB, and its parts 0.0"], "moments_of_the_structures_atoms_bohr_magnetons": [3.74, 0.04, 0.04, 0.04, 0.05, 0.01, 0.01, 0.01, 0.01, -3.94, 4.02, 0.0, 0.0, 0.0, -0.04, 0.01, -0.0, -0.0, -0.0, -4.04, 4.04, 0.0, 0.0, 0.0, -0.01, 0.04, -0.0, -0.0, -0.0, -4.07, 3.97, -0.02, -0.02, -0.02, 0.03, -0.07, -0.02, -0.02, -0.02, -3.42, 0.0, -0.01, -0.0, 0.01, 0.0, -0.03, -0.02, 0.29, -0.0, 0.01, -0.0, 0.01, 0.0, -0.03, -0.03, 0.3, -0.0, -0.01, -0.0, 0.01, 0.0, -0.03, -0.03, 0.3], "structure": {"cell_A": [[5.113, 0.0, 0.0], [-2.556, 4.428, 0.0], [0.0, 0.0, 43.2]], "symbols": "Mn O O O Ti Ti O O O Mn Mn O O O Ti Ti O O O Mn Mn O O O Ti Ti O O O Mn Mn O O O Ti Ti O O O Mn Al V C V Al V C V Al V C V Al V C V Al V C V Al V C V", "substrate_atoms": 40, "positions_from_the_learned_potential_A": [[2.55, 4.43, 7.06], [1.65, 2.77, 7.34], [4.13, 1.61, 7.34], [1.88, 0.04, 7.34], [-0.0, 2.95, 8.14], [2.55, 1.48, 8.66], [0.86, 1.61, 9.51], [-1.59, 2.87, 9.51], [0.73, 4.37, 9.51], [-0.0, 0.0, 10.44], [-0.0, 2.95, 11.01], [4.24, 1.29, 11.91], [1.56, 0.11, 11.91], [1.88, 3.02, 11.91], [2.56, 1.48, 12.74], [2.56, 4.43, 13.29], [3.43, 0.18, 14.13], [1.0, 1.36, 14.13], [3.24, 2.88, 14.13], [0.0, 2.95, 15.03], [2.56, 1.48, 15.73], [-0.88, 4.24, 16.63], [1.56, 3.07, 16.63], [-0.68, 1.55, 16.63], [2.56, 4.43, 17.46], [0.0, 2.95, 18.01], [-1.68, 3.14, 18.84], [1.0, 4.31, 18.84], [0.68, 1.41, 18.84], [2.56, 1.48, 19.83], [-2.56, 4.43, 20.14], [1.8, 2.91, 21.35], [4.18, 1.41, 21.35], [1.7, 0.11, 21.35], [0.0, 2.95, 22.08], [2.56, 1.48, 22.85], [0.74, 1.62, 23.43], [-1.52, 2.98, 23.43], [0.78, 4.25, 23.43], [0.0, 0.0, 22.67], [1.72, 0.01, 36.14], [0.86, 1.48, 33.96], [2.56, 1.48, 32.86], [1.71, 0.0, 31.76], [0.86, 1.48, 29.63], [-0.85, 4.41, 27.5], [2.56, 1.48, 26.48], [0.91, 1.49, 25.35], [-0.83, 1.48, 36.14], [-1.69, 2.95, 33.96], [0.01, 2.95, 32.86], [-0.84, 1.48, 31.76], [-1.7, 2.95, 29.63], [-0.82, 1.47, 27.5], [0.01, 2.95, 26.36], [3.4, 2.9, 25.35], [1.72, 2.96, 36.14], [3.42, 0.0, 33.96], [0.01, 0.0, 32.86], [1.71, 2.95, 31.76], [3.42, 0.0, 29.63], [1.7, 2.97, 27.5], [0.01, 0.0, 26.34], [3.37, 0.04, 25.35]], "relaxed_positions_A": [[2.55, 4.43, 7.06], [1.65, 2.77, 7.34], [4.13, 1.61, 7.34], [1.88, 0.04, 7.34], [-0.0, 2.95, 8.14], [2.55, 1.48, 8.66], [0.86, 1.61, 9.51], [-1.59, 2.87, 9.51], [0.73, 4.37, 9.51], [-0.0, 0.0, 10.44], [-0.0, 2.95, 11.01], [4.24, 1.29, 11.91], [1.56, 0.11, 11.91], [1.88, 3.02, 11.91], [2.56, 1.48, 12.74], [2.56, 4.43, 13.29], [3.43, 0.18, 14.13], [1.0, 1.36, 14.13], [3.24, 2.88, 14.13], [0.0, 2.95, 15.03], [2.56, 1.48, 15.73], [-0.88, 4.24, 16.63], [1.56, 3.07, 16.63], [-0.68, 1.55, 16.63], [2.56, 4.43, 17.46], [0.0, 2.95, 18.01], [-1.68, 3.14, 18.84], [1.0, 4.31, 18.84], [0.68, 1.41, 18.84], [2.56, 1.48, 19.78], [-2.55, 4.43, 20.35], [1.75, 2.82, 21.36], [4.13, 1.51, 21.36], [1.8, 0.1, 21.36], [0.0, 2.95, 22.09], [2.56, 1.48, 22.83], [0.8, 1.74, 23.5], [-1.45, 2.87, 23.5], [0.66, 4.25, 23.5], [0.0, 0.0, 23.27], [1.72, 0.01, 36.24], [0.86, 1.48, 34.06], [2.56, 1.48, 32.97], [1.71, 0.0, 31.87], [0.86, 1.48, 29.74], [-0.85, 4.41, 27.61], [2.56, 1.48, 26.56], [0.89, 1.47, 25.45], [-0.84, 1.48, 36.24], [-1.7, 2.95, 34.06], [0.01, 2.95, 32.97], [-0.85, 1.48, 31.87], [-1.7, 2.95, 29.74], [-0.83, 1.48, 27.62], [0.01, 2.95, 26.46], [3.39, 2.93, 25.45], [1.72, 2.96, 36.24], [3.42, 0.0, 34.06], [0.01, 0.0, 32.97], [1.71, 2.95, 31.87], [3.41, 0.0, 29.74], [1.7, 2.96, 27.61], [0.01, 0.0, 26.52], [3.4, 0.04, 25.45]], "largest_force_eV_per_A": 0.052}, "notes_on_the_results": {"warnings": ["The Fermi level has reached r²SCAN's own conduction band, whose carriers hold it back, so the barriers are less sure. The edges are read just behind the relaxed atoms."]}, "run_times": ["structure search with the learned potential PET-MAD and D3 (64 atoms): 140 s on 16 vCPUs (AMD EPYC).", "r²SCAN+rVV10 potentials and edges of a bulk crystal in our DFT code (10 atoms): 14 s on 16 vCPUs (AMD EPYC).", "HSE06 band edges of a bulk crystal in our DFT code (10 atoms): 20 s on 16 vCPUs (AMD EPYC).", "r²SCAN+rVV10 relaxation of a slab in our DFT code (64 atoms): 1,615 s on 16 vCPUs (AMD EPYC).", "r²SCAN+rVV10 single point of a slab in our DFT code, 3 runs (24 to 64 atoms): 28 to 868 s each on 16 vCPUs (AMD EPYC).", "r²SCAN+rVV10 relaxation of a slab in our DFT code, 2 runs (24 to 40 atoms): 17 to 76 s each on 16 vCPUs (AMD EPYC)."]}